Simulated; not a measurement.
{"formula": "YSc3(BO3)4", "space_group": "P-1", "property": "infrared spectrum", "method": {"name": "r²SCAN, from the harmonic vibrations at Γ and the Born charges", "program": "dft", "known_error": "In our tests of r²SCAN on 200 measured infrared and Raman lines of 41 crystals, half of the frequencies were within 1.6% and nine in ten within 7%, soft ones worst, but no intensity was compared with a measurement."}, "notes": ["By symmetry, the optical modes are 24Ag, seen in Raman spectra alone; and 33Au, seen in infrared spectra alone.", "Only a few kinds of bond are examined in naming a mode's motion, so it may also stretch others.", "The lines are at their harmonic, transverse frequencies. Stability away from Γ wasn't calculated. Intensities are areas, averaged over directions and for a mole of the formula as it's written. A relative one has the largest as 100, and is null where symmetry forbids the line. Only the main shares of the kinetic energy are given.", "The remaining notes are on the crystal's structure and ground state.", "The gap in r²SCAN is typically 20 to 30% too narrow, by our tests."], "caution": "Some of these results are doubtful; see the notes after them.", "structure": {"cell": {"a": 4.812, "b": 5.901, "c": 7.639, "alpha": 105.11, "beta": 90.13, "gamma": 90.04}, "sites": [["Y", "1a", 0, 0, 0], ["Sc", "1b", 0, 0, 0.5], ["Sc", "1e", 0.5, 0.5, 0], ["Sc", "1h", 0.5, 0.5, 0.5], ["B", "2i", 0.0025, 0.4933, 0.7461], ["B", "2i", 0.4973, 0.9966, 0.2588], ["O", "2i", 0.1436, 0.3534, 0.6007], ["O", "2i", 0.1512, 0.6267, 0.8909], ["O", "2i", 0.2124, 0.997, 0.2637], ["O", "2i", 0.2847, 0.4955, 0.2509], ["O", "2i", 0.3513, 0.8536, 0.6061], ["O", "2i", 0.3721, 0.1506, 0.8874]], "relaxed_in": "r²SCAN", "starting_structure": "a guess, made by putting other elements into another crystal's structure, and relaxing or resizing it with learned potentials"}, "values": {"infrared_active_lines": 33, "strongest_line_cm-1": 1212, "its_intensity_km_per_mol": 5609, "total_intensity_km_per_mol": 21282, "highest_polar_longitudinal_frequency_cm-1": 1382, "lines": [{"frequency_cm-1": 77, "symmetry": "Au", "relative_intensity": 0, "raman_active": false, "kinetic_energy": "Y 39%, Sc 29%, O 29%"}, {"frequency_cm-1": 116, "symmetry": "Au", "relative_intensity": 0, "raman_active": false, "kinetic_energy": "Y 50%, O 26%, Sc 21%"}, {"frequency_cm-1": 137, "symmetry": "Au", "relative_intensity": 1, "raman_active": false, "kinetic_energy": "Y 42%, Sc 32%, O 25%"}, {"frequency_cm-1": 155, "symmetry": "Au", "relative_intensity": 0, "raman_active": false, "kinetic_energy": "O 60%, Sc 30%"}, {"frequency_cm-1": 171, "symmetry": "Au", "relative_intensity": 5, "raman_active": false, "kinetic_energy": "O 49%, Sc 43%"}, {"frequency_cm-1": 178, "symmetry": "Au", "relative_intensity": 4, "raman_active": false, "kinetic_energy": "Sc 64%, O 33%"}, {"frequency_cm-1": 189, "symmetry": "Ag", "relative_intensity": null, "raman_active": true, "kinetic_energy": "O 91%", "motion": "shifts BO₃ groups"}, {"frequency_cm-1": 197, "symmetry": "Au", "relative_intensity": 14, "raman_active": false, "kinetic_energy": "O 54%, Sc 30%"}, {"frequency_cm-1": 214, "symmetry": "Au", "relative_intensity": 0, "raman_active": false, "kinetic_energy": "O 71%, Sc 18%"}, {"frequency_cm-1": 226, "symmetry": "Ag", "relative_intensity": null, "raman_active": true, "kinetic_energy": "O 91%", "motion": "shifts BO₃ groups"}, {"frequency_cm-1": 233, "symmetry": "Ag", "relative_intensity": null, "raman_active": true, "kinetic_energy": "O 88%", "motion": "shifts BO₃ groups"}, {"frequency_cm-1": 243, "symmetry": "Ag", "relative_intensity": null, "raman_active": true, "kinetic_energy": "O 91%", "motion": "shifts BO₃ groups"}, {"frequency_cm-1": 249, "symmetry": "Au", "relative_intensity": 1, "raman_active": false, "kinetic_energy": "O 48%, Sc 39%"}, {"frequency_cm-1": 255, "symmetry": "Au", "relative_intensity": 2, "raman_active": false, "kinetic_energy": "Sc 48%, O 36%"}, {"frequency_cm-1": 257, "symmetry": "Au", "relative_intensity": 3, "raman_active": false, "kinetic_energy": "Sc 58%, O 29%"}, {"frequency_cm-1": 270, "symmetry": "Au", "relative_intensity": 1, "raman_active": false, "kinetic_energy": "Sc 56%, O 40%"}, {"frequency_cm-1": 271, "symmetry": "Ag", "relative_intensity": null, "raman_active": true, "kinetic_energy": "O 88%", "motion": "shifts BO₃ groups"}, {"frequency_cm-1": 296, "symmetry": "Ag", "relative_intensity": null, "raman_active": true, "kinetic_energy": "O 86%", "motion": "shifts BO₃ groups"}, {"frequency_cm-1": 297, "symmetry": "Au", "relative_intensity": 20, "raman_active": false, "kinetic_energy": "O 60%, Sc 33%", "motion": "stretches Sc–O"}, {"frequency_cm-1": 305, "symmetry": "Au", "relative_intensity": 3, "raman_active": false, "kinetic_energy": "O 83%"}, {"frequency_cm-1": 323, "symmetry": "Au", "relative_intensity": 23, "raman_active": false, "kinetic_energy": "O 59%, Sc 25%", "motion": "stretches Sc–O"}, {"frequency_cm-1": 330, "symmetry": "Au", "relative_intensity": 29, "raman_active": false, "kinetic_energy": "O 62%, Sc 26%", "motion": "stretches Sc–O"}, {"frequency_cm-1": 340, "symmetry": "Au", "relative_intensity": 9, "raman_active": false, "kinetic_energy": "Sc 57%, O 34%", "motion": "stretches Sc–O"}, {"frequency_cm-1": 345, "symmetry": "Au", "relative_intensity": 6, "raman_active": false, "kinetic_energy": "Sc 48%, O 29%, Y 20%"}, {"frequency_cm-1": 347, "symmetry": "Ag", "relative_intensity": null, "raman_active": true, "kinetic_energy": "O 87%", "motion": "turns BO₃ groups"}, {"frequency_cm-1": 367, "symmetry": "Au", "relative_intensity": 5, "raman_active": false, "kinetic_energy": "O 63%, Sc 26%", "motion": "stretches Sc–O"}, {"frequency_cm-1": 374, "symmetry": "Ag", "relative_intensity": null, "raman_active": true, "kinetic_energy": "O 92%", "motion": "turns BO₃ groups"}, {"frequency_cm-1": 388, "symmetry": "Ag", "relative_intensity": null, "raman_active": true, "kinetic_energy": "O 94%", "motion": "turns BO₃ groups"}, {"frequency_cm-1": 393, "symmetry": "Au", "relative_intensity": 5, "raman_active": false, "kinetic_energy": "O 49%, Sc 46%", "motion": "stretches Sc–O"}, {"frequency_cm-1": 398, "symmetry": "Ag", "relative_intensity": null, "raman_active": true, "kinetic_energy": "O 93%", "motion": "turns BO₃ groups"}, {"frequency_cm-1": 403, "symmetry": "Au", "relative_intensity": 11, "raman_active": false, "kinetic_energy": "Sc 58%, O 37%", "motion": "stretches Sc–O"}, {"frequency_cm-1": 423, "symmetry": "Ag", "relative_intensity": null, "raman_active": true, "kinetic_energy": "O 84%, B 16%"}, {"frequency_cm-1": 472, "symmetry": "Ag", "relative_intensity": null, "raman_active": true, "kinetic_energy": "O 76%, B 24%", "motion": "stretches Sc–O"}, {"frequency_cm-1": 594, "symmetry": "Au", "relative_intensity": 0, "raman_active": false, "kinetic_energy": "O 89%", "motion": "bends BO₃ groups"}, {"frequency_cm-1": 610, "symmetry": "Ag", "relative_intensity": null, "raman_active": true, "kinetic_energy": "O 94%", "motion": "bends BO₃ groups"}, {"frequency_cm-1": 621, "symmetry": "Au", "relative_intensity": 2, "raman_active": false, "kinetic_energy": "O 90%", "motion": "bends BO₃ groups"}, {"frequency_cm-1": 626, "symmetry": "Au", "relative_intensity": 3, "raman_active": false, "kinetic_energy": "O 90%", "motion": "bends BO₃ groups"}, {"frequency_cm-1": 631, "symmetry": "Ag", "relative_intensity": null, "raman_active": true, "kinetic_energy": "O 92%", "motion": "bends BO₃ groups"}, {"frequency_cm-1": 635, "symmetry": "Au", "relative_intensity": 2, "raman_active": false, "kinetic_energy": "O 90%", "motion": "bends BO₃ groups"}, {"frequency_cm-1": 637, "symmetry": "Ag", "relative_intensity": null, "raman_active": true, "kinetic_energy": "O 93%", "motion": "bends BO₃ groups"}, {"frequency_cm-1": 662, "symmetry": "Ag", "relative_intensity": null, "raman_active": true, "kinetic_energy": "O 92%", "motion": "bends BO₃ groups"}, {"frequency_cm-1": 714, "symmetry": "Au", "relative_intensity": 22, "raman_active": false, "kinetic_energy": "B 79%, O 21%", "motion": "bends BO₃ groups"}, {"frequency_cm-1": 728, "symmetry": "Ag", "relative_intensity": null, "raman_active": true, "kinetic_energy": "B 73%, O 27%", "motion": "bends BO₃ groups"}, {"frequency_cm-1": 733, "symmetry": "Au", "relative_intensity": 0, "raman_active": false, "kinetic_energy": "B 73%, O 26%", "motion": "bends BO₃ groups"}, {"frequency_cm-1": 750, "symmetry": "Ag", "relative_intensity": null, "raman_active": true, "kinetic_energy": "B 62%, O 38%", "motion": "bends BO₃ groups"}, {"frequency_cm-1": 930, "symmetry": "Au", "relative_intensity": 0, "raman_active": false, "kinetic_energy": "O 99%", "motion": "stretches B–O symmetrically"}, {"frequency_cm-1": 931, "symmetry": "Ag", "relative_intensity": null, "raman_active": true, "kinetic_energy": "O 100%", "motion": "stretches B–O symmetrically"}, {"frequency_cm-1": 947, "symmetry": "Au", "relative_intensity": 0, "raman_active": false, "kinetic_energy": "O 98%", "motion": "stretches B–O symmetrically"}, {"frequency_cm-1": 947, "symmetry": "Ag", "relative_intensity": null, "raman_active": true, "kinetic_energy": "O 100%", "motion": "stretches B–O symmetrically"}, {"frequency_cm-1": 1208, "symmetry": "Au", "relative_intensity": 91, "raman_active": false, "kinetic_energy": "B 75%, O 24%", "motion": "stretches B–O antisymmetrically"}, {"frequency_cm-1": 1212, "symmetry": "Au", "relative_intensity": 100, "raman_active": false, "kinetic_energy": "B 75%, O 24%", "motion": "stretches B–O antisymmetrically"}, {"frequency_cm-1": 1220, "symmetry": "Ag", "relative_intensity": null, "raman_active": true, "kinetic_energy": "B 75%, O 25%", "motion": "stretches B–O antisymmetrically"}, {"frequency_cm-1": 1236, "symmetry": "Ag", "relative_intensity": null, "raman_active": true, "kinetic_energy": "B 76%, O 24%", "motion": "stretches B–O antisymmetrically"}, {"frequency_cm-1": 1245, "symmetry": "Au", "relative_intensity": 3, "raman_active": false, "kinetic_energy": "B 74%, O 25%", "motion": "stretches B–O antisymmetrically"}, {"frequency_cm-1": 1259, "symmetry": "Ag", "relative_intensity": null, "raman_active": true, "kinetic_energy": "B 74%, O 26%", "motion": "stretches B–O antisymmetrically"}, {"frequency_cm-1": 1260, "symmetry": "Au", "relative_intensity": 11, "raman_active": false, "kinetic_energy": "B 76%, O 23%", "motion": "stretches B–O antisymmetrically"}, {"frequency_cm-1": 1344, "symmetry": "Ag", "relative_intensity": null, "raman_active": true, "kinetic_energy": "B 72%, O 28%", "motion": "stretches B–O antisymmetrically"}]}, "ground_state": {"method": "r²SCAN", "program": "dft", "energy_above_hull_meV_per_atom": 14, "magnetic_order": "none"}, "notes_on_the_results": {"notes": ["The second strongest line, at 1208 cm⁻¹, is 91% as strong as the strongest, so a small error could make them change places.", "The Born charges, as means over directions and each element's atoms, are 4.03 for Y, 3.99 for Sc, 2.30 for B and −2.10 for O. A line's dipole needn't follow from the mean Born charges, since their principal values run from 0.81 to 3.10 for B and from −2.88 to −1.14 for O."]}, "run_times": {"this_property": ["r²SCAN DFPT Γ-point phonons, permittivity and Born charges with their ground state (20 atoms, 48 k-points, further k-points of its own for the field's response): 44 s on 16 vCPUs (AMD EPYC)."]}}